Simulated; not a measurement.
{"property": "segregation of a dopant, solute or vacancy to a planar fault", "host": "GaP", "host_structure": "zinc-blende", "fault": "coherent twin boundary on (1 1 1)", "guest": "Ca on a site of Ga, at a charge of −1", "series": ["Guests on sites of Ga at the coherent twin boundary on (1 1 1) in zinc-blende GaP"], "definition": "A segregation energy is that of the cell with the guest at a site, less that with it at the reference, 8.3 Å from the fault's middle. A negative one means that the fault binds the guest. The twin is a rotated one, which keeps the crystal's polarity. The cell has a uniform background of opposite charge, and no free carriers. The record is for this charge alone, which needn't be the stable one. The fault is polar: in r²SCAN an electron's potential energy steps by −0.003 eV across it, as the height rises towards the cation face. So a negative guest lies 0.003 eV higher anywhere below the fault, until free carriers screen the step. Its energies are shifted to count from the crystal on the other side, with the repeated cell's own field taken out. Every method takes r²SCAN's step, so they agree more than they otherwise would. ", "method": "r²SCAN in VASP 6.6.1, with plane waves and PAW, in a fixed periodic cell of 288 sites, in which the faults lie 19 Å apart and the guest 13.4 Å from its images. The learned potential PET-MAD, which knows no charge, relaxed 24 starts, with the guest or its neighbours pushed off each site. r²SCAN relaxed every atom, from each ideal site, shaken and without symmetry. It took the PAW files P, Ga and Ca_sv, and our own optimiser moved the atoms. Any Bader charges are critic2's, on VASP's grid, and any moments are within the PAW spheres. The plane waves had a cutoff of 350 eV, with Gaussian smearing of 0.01 eV, and energies are taken to zero width. The k-mesh was 2×2×1, shifted off Γ. Each final structure was run with and without spin, unless it had closed shells and a gap of over 0.4 eV, and the lower state kept. HSE06 and PBEsol repeated the main sites as single points on r²SCAN's structures, at 350 and 350 eV. The structures were scaled by 1.001 for PBEsol, which brings the pure host to that functional's own volume. HSE06 began from r²SCAN's spin, at the one k-point (¼, ¼, ¼) and with a coarser grid for the orbitals, and its energies add r²SCAN's change from those to its own mesh and grid. There is no spin–orbit coupling, and no vibration or temperature. Neighbours are listed out to 2.89 Å, or to 1.22 times the nearest one's distance if that is more. The clean fault's and the perfect crystal's values are from smaller cells, with their own meshes and cutoffs. VASP's warning BRMIX is harmless where it comes from starting a charged cell with neutral atoms' densities.", "known_errors": "No segregation energy has been checked against a measurement. Wider or longer cells moved ten guests' energies by 0.003 eV (3%) on average, and at most by 0.019. A search with about three times the starts, and harder shakes, changed one of 32 cases drawn at random by over 0.01 eV: an interstitial H, by 0.08. None of those guests had a lone pair. Any checks and tests that are quoted were made in another program, our DFT code, on like cells. On 33 cases in semiconductors, the two programs' segregation energies differed on average by 0.005 eV (2%) in r²SCAN and 0.004 (2%) in HSE06, and at most by 0.04 of 1.5 eV.", "segregation_energy_on_the_site_nearest_the_fault's_middle_eV": {"r2SCAN": -0.058, "HSE06": -0.055, "PBEsol": -0.052}, "agreement": "The methods agree on the sign. They span 0.006, or 11% of their mean size.", "lowest_site_near_the_fault": {"height_ang": 1.98, "segregation_energy_eV": {"r2SCAN": -0.126, "HSE06": -0.113, "PBEsol": -0.104}}, "sites": [{"height_ang": -1.19, "segregation_energy_eV": {"r2SCAN": -0.058, "HSE06": -0.055, "PBEsol": -0.052}, "r2SCAN": {"without_the_guest": {"stacking": "hexagonal", "neighbours_ang": "3 P at 2.369, 1 P at 2.378"}, "neighbours_ang": "4 P at 2.661", "move_off_the_site_ang": 0.06, "bader_charge_e": 1.4, "gap_on_a_mesh_that_misses_the_band_edges_eV": 1.72}}, {"height_ang": 1.98, "segregation_energy_eV": {"r2SCAN": -0.126, "HSE06": -0.113, "PBEsol": -0.104}, "r2SCAN": {"without_the_guest": {"stacking": "cubic", "neighbours_ang": "4 P at 2.368"}, "neighbours_ang": "3 P at 2.666, 1 P at 2.691", "move_off_the_site_ang": 0.11, "bader_charge_e": 1.4, "gap_on_a_mesh_that_misses_the_band_edges_eV": 1.68}}, {"height_ang": -4.35, "segregation_energy_eV": {"r2SCAN": 0.016}, "r2SCAN": {"without_the_guest": {"stacking": "cubic", "neighbours_ang": "4 P at 2.367"}, "neighbours_ang": "4 P at 2.654", "move_off_the_site_ang": 0.01, "bader_charge_e": 1.4, "gap_on_a_mesh_that_misses_the_band_edges_eV": 1.74}}, {"height_ang": 5.13, "segregation_energy_eV": {"r2SCAN": 0.005}, "r2SCAN": {"without_the_guest": {"stacking": "cubic", "neighbours_ang": "4 P at 2.367"}, "neighbours_ang": "4 P at 2.658", "move_off_the_site_ang": 0.04, "bader_charge_e": 1.4, "gap_on_a_mesh_that_misses_the_band_edges_eV": 1.73}}, {"height_ang": -7.5, "segregation_energy_eV": {"r2SCAN": 0.004}, "r2SCAN": {"without_the_guest": {"stacking": "cubic", "neighbours_ang": "4 P at 2.367"}, "neighbours_ang": "4 P at 2.658", "move_off_the_site_ang": 0.04, "bader_charge_e": 1.4, "gap_on_a_mesh_that_misses_the_band_edges_eV": 1.76}}, {"height_ang": 8.29, "role": "the reference", "stands_at_eV": 0.0, "r2SCAN": {"without_the_guest": {"stacking": "cubic", "neighbours_ang": "4 P at 2.367"}, "neighbours_ang": "4 P at 2.659", "move_off_the_site_ang": 0.04, "bader_charge_e": 1.4, "gap_on_a_mesh_that_misses_the_band_edges_eV": 1.76}}], "clean_fault_r2SCAN": {"energy_mJ_per_m2": 20.4, "expansion_along_the_normal_ang": 0.013, "volume_for_each_site_ang3": 20.43}, "perfect_crystal_r2SCAN": {"space_group": "F-43m (216)", "unstrained_cell_to_which_the_indices_refer": {"a_ang": 5.466, "b_ang": 5.466, "c_ang": 5.466, "alpha": 90.0, "beta": 90.0, "gamma": 90.0}, "bulk_modulus_at_fixed_shape_and_sites_GPa": 91, "unstrained_gap_on_its_own_denser_mesh_eV": 1.9}, "structures_r2SCAN": {"about": "The atoms are those nearest the guest, in Å from it, with z along the fault's normal.", "cell_ang": [[11.596, -6.695, 0.0], [0.0, 13.39, 0.0], [0.0, 0.0, 37.899]], "at_a_height_of_-1.19_ang": ["Ca 0.000 0.000 0.000", "P 0.001 0.004 2.660", "P 2.152 1.244 -0.951", "P 0.001 -2.485 -0.953", "P -2.151 1.245 -0.952", "Ga 0.001 -2.251 3.188", "Ga -1.952 1.132 3.188", "Ga 1.954 1.132 3.188", "Ga -1.932 -3.408 -0.076", "Ga 1.934 -3.408 -0.076", "Ga -3.918 0.033 -0.076", "Ga 3.920 0.033 -0.076", "Ga 1.987 3.381 -0.076", "Ga -1.985 3.381 -0.076", "Ga 1.981 1.145 -3.257", "Ga 0.000 -2.287 -3.258", "Ga -1.981 1.145 -3.257"], "at_the_reference": ["Ca 0.000 0.000 0.000", "P 2.155 1.241 -0.938", "P -2.154 1.242 -0.939", "P 0.000 -0.002 2.659", "P 0.000 -2.488 -0.938", "Ga 0.000 2.251 3.185", "Ga -1.951 -1.127 3.185", "Ga 1.952 -1.128 3.185", "Ga 1.981 3.378 -0.066", "Ga -1.980 3.379 -0.066", "Ga -3.918 0.024 -0.066", "Ga 3.918 0.023 -0.066", "Ga -1.937 -3.406 -0.066", "Ga 1.937 -3.406 -0.066", "Ga 1.981 1.142 -3.243", "Ga -1.981 1.142 -3.243", "Ga 0.000 -2.289 -3.242"]}, "run_times": ["r²SCAN relaxation of the perfect crystal, in VASP (2 atoms): 101 s on 16 vCPUs (AMD EPYC).", "r²SCAN relaxation of a fault, with single points of it and of the perfect crystal, in VASP, 2 runs (24 to 44 atoms): 534 to 1,458 s each on 32 vCPUs (AMD EPYC).", "a search of a guest's sites and forms on the learned potential PET-MAD (288 atoms): 153 s on 16 vCPUs (AMD EPYC).", "r²SCAN runs of the wide cell without a guest, in VASP, 2 runs (288 atoms): 991 to 5,786 s each on 32 vCPUs (AMD EPYC, Intel Xeon).", "r²SCAN relaxation and single point of a guest at one site, in VASP, 6 runs (288 atoms): 3,307 to 4,926 s each on 32 vCPUs (AMD EPYC, Intel Xeon).", "HSE06 single points on r²SCAN's structures, in VASP, 3 runs (288 atoms): 5,717 to 7,890 s each on 32 vCPUs (AMD EPYC, Intel Xeon).", "PBEsol search for the perfect crystal's volume, in VASP (2 atoms): 11 s on 16 vCPUs (AMD EPYC).", "PBEsol single points on r²SCAN's structures, in VASP, 3 runs (288 atoms): 632 to 712 s each on 32 vCPUs (AMD EPYC)."]}